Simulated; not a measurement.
{"subject": "Segregation of Cl to the Σ7 (111) twist boundary of Cu (fcc)", "series": ["Guests at the Σ7 (111) twist boundary of Cu (fcc), in which the guest changes", "Cl at the grain boundaries of Cu (fcc), in which the boundary changes", "Cl at the Σ7 (111) twist boundary of fcc metals, in which the host changes"], "method": "Plane-wave PAW r²SCAN, at a cutoff of 450 eV, with no spin–orbit coupling, zero-point energy or entropy. The periodic cell has 273 sites and one guest for every 1.16 nm² of the boundary, 11.6 Å from its images. Its size is fixed, and its second boundary, whose atoms are held, is 14.6 Å away. The learned potential PET-MAD proposed forms at the boundary from 104 starts. r²SCAN relaxed 8 of those forms, mostly the likeliest to be lowest. The perfect crystal, in a cell of 108 sites, was searched likewise. The starts had the guest both on sites and in holes, and an atom that it replaces goes to the perfect crystal. The boundary has more symmetry than the whole cell, so some of the forms that were relaxed may be near copies. Only the lowest of any that match is listed. A guest beside a vacancy wasn't tried, and a large one may lie lower there. Relaxations ran to 0.015 eV/Å, looser than the program's default, on 4 k-points with a Gaussian smearing of 0.25 eV. Each energy is a single point on 20 k-points, at a smearing of 0.15 eV, with a search for lower electronic states, extrapolated to no smearing. In those the program solves a few k-points and interpolates to the rest, which isn't its default, and the search's trials take a coarser mesh. The other cells' meshes are about as dense. The other methods are such single points on r²SCAN's lowest structures, scaled to their own volume of Cu: PBEsol (390 eV, lengths × 0.9964) and RPBE (390 eV, lengths × 1.0269). Neighbours are an element's atoms up to 1.25 times as far as its nearest. A segregation energy is a form's energy less that of the guest's lowest form in the perfect crystal, so a negative one means that the boundary binds it. Whether the guest would dissolve or precipitate isn't tested.", "known_errors": "In our tests on 14 cases in metals, twice the area moved the lowest segregation energy by 0.04 eV on average (6% of the mean size, and at most 0.20 eV), and the change in the work of separation by 0.05 eV on average (5% of the mean size, and at most 0.39 eV). Harder searches on other potentials found a form over 0.05 eV lower, in the bulk or at the boundary, in none of 40 random cases, and on the faces in 1 of 40.", "lab_check": "This sort missed its lab check, of segregation energies in metals. Differences between guests' enthalpies in one metal were off by 0.43 eV, or 139% of their measured size. The median of three of our higher-energy boundaries stood for a polycrystal. Ours is the lowest site's energy at 0 K, while a measurement is made hot, and averages over many sites.", "clean_boundary": {"method": "r²SCAN", "crystal": "fcc", "sigma": 7, "disorientation_deg": 38.21, "energy_J_m2": 0.41, "excess_volume_A": 0.11, "work_of_separation_J_m2": 2.73, "roomiest_hole_radius_A": 1.83, "roomiest_hole_radius_in_the_bulk_A": 1.79, "repeat_in_coincidence_cells": 1, "found_by": "A search of 3,445 trials on interatomic potentials, ranked by the learned PET-MAD, varied the grains' slide, the boundary's number of atoms and its repeat, at the crystal's composition. r²SCAN relaxed the lowest candidates, and this is the lowest of those that ended soundly, or the simplest that ties with it. Another form lies within 3% of its energy."}, "in_the_perfect_crystal": [{"form": "in place of Cu", "r²SCAN": {"site_without_the_guest": {"neighbours": "12 Cu at a mean 2.53 Å", "Voronoi_volume_A3": 11.4}, "guest_to_neighbours_A": {"Cu": [2.61, 2.61, 2.61, 2.61, 2.61, 2.61, 2.61, 2.61, 2.61, 2.61, 2.61, 2.62]}, "guest_Voronoi_volume_A3": 12.6, "largest_move_of_the_host_A": 0.09, "guest_Bader_charge_e": -0.61}}], "at_the_boundary": [{"form": "in place of Cu, 1.1 Å from the plane (the roomiest site)", "r²SCAN": {"site_without_the_guest": {"neighbours": "10 Cu at a mean 2.51 Å", "Voronoi_volume_A3": 11.9}, "guest_to_neighbours_A": {"Cu": [2.35, 2.54, 2.55, 2.57, 2.58, 2.59, 2.62, 2.67, 2.71, 2.77]}, "guest_Voronoi_volume_A3": 13.1, "largest_move_of_the_host_A": 0.2, "guest_Bader_charge_e": -0.6, "segregation_energy_eV": -0.61}}, {"form": "in place of Cu, 1.1 Å from the plane", "r²SCAN": {"site_without_the_guest": {"neighbours": "11 Cu at a mean 2.54 Å", "Voronoi_volume_A3": 11.8}, "guest_to_neighbours_A": {"Cu": [2.35, 2.53, 2.53, 2.55, 2.58, 2.6, 2.65, 2.67, 2.71, 2.81]}, "guest_Voronoi_volume_A3": 13.1, "largest_move_of_the_host_A": 0.24, "guest_Bader_charge_e": -0.6, "segregation_energy_eV": -0.55}}, {"form": "in place of Cu, 3.1 Å from the plane (the tightest site)", "r²SCAN": {"site_without_the_guest": {"neighbours": "12 Cu at a mean 2.53 Å", "Voronoi_volume_A3": 11.4}, "guest_to_neighbours_A": {"Cu": [2.5, 2.51, 2.51, 2.59, 2.6, 2.61, 2.61, 2.62, 2.62, 2.75, 2.76, 2.76]}, "guest_Voronoi_volume_A3": 12.7, "largest_move_of_the_host_A": 0.14, "guest_Bader_charge_e": -0.61, "segregation_energy_eV": 0.0}}], "lowest_form": {"segregation_energy_eV": {"r²SCAN": -0.61, "PBEsol": -0.56, "RPBE": -0.5}, "agreement": "The methods agree on the sign. In r²SCAN, PBEsol and RPBE the boundary binds the guest. They span 0.11 eV, or 18% of the largest."}, "cohesion": {"method": "The cell is parted at the weakest cut that was found for the clean boundary (others may be as weak) by 13 Å of vacuum, with a dipole correction, and relaxed. The change in the work of separation is the guest's energy on the faces less that in its lowest form at the boundary (Rice and Wang's measure), so a positive one strengthens it and a negative one embrittles it. This is ideal brittle parting, with no plasticity, and it matters only as far as the guest gathers there. r²SCAN relaxed 3 of the potential's forms on the faces.", "lab_check": "This sort passed its lab check, of the sign of a guest's effect on cohesion in metals. Most of those measurements are loose, and the size of the change is unchecked.", "with_the_guest_in_its_lowest_form_on_or_just_under_either_face": {"form": "added, 1.9 Å beyond the outermost plane of a face", "r²SCAN": {"guest_to_neighbours_A": {"Cu": [2.36, 2.36, 2.37]}, "largest_move_of_the_host_A": 0.09, "guest_Bader_charge_e": -0.55, "change_in_work_function_eV": 0.06, "segregation_energy_eV": -3.82}, "change_in_work_of_separation_eV_per_guest": {"r²SCAN": -3.21, "PBEsol": -3.02, "RPBE": -2.93}, "at_this_coverage": {"r²SCAN": {"J_m2": -0.44, "percent_of_the_clean_work": -16.2}}, "agreement": "The methods agree on the sign. In r²SCAN, PBEsol and RPBE it lowers the work of separation of the boundary. They span 0.28 eV, or 9% of the largest."}, "with_the_guest_left_where_that_cut_finds_it": {"form": "1.7 Å beyond the outermost plane of a face, with one Cu site left empty 2.3 Å away", "r²SCAN": {"site_without_the_guest": {"neighbours": "9 Cu at a mean 2.52 Å"}, "guest_off_that_site_A": 2.31, "guest_to_neighbours_A": {"Cu": [2.26, 2.26]}, "largest_move_of_the_host_A": 0.08, "guest_Bader_charge_e": -0.57, "change_in_work_function_eV": 0.12, "segregation_energy_eV": -3.12}, "change_in_work_of_separation_eV_per_guest": {"r²SCAN": -2.52, "PBEsol": -2.25, "RPBE": -2.4}, "at_this_coverage": {"r²SCAN": {"J_m2": -0.35, "percent_of_the_clean_work": -12.7}}, "agreement": "The methods agree on the sign. In r²SCAN, PBEsol and RPBE it lowers the work of this parting, which isn't the easiest. They span 0.27 eV, or 11% of the largest."}}, "structure": {"about": "The lowest form at the boundary, relaxed in r²SCAN, in Å, from the guest outwards. The boundary is normal to z.", "cell": [[10.034, 5.793, 0.0], [-10.034, 5.793, 0.0], [0.919, 1.847, 27.057]], "atoms": "Cl 0.00 0.00 0.00; Cu 0.13 0.34 -2.32; Cu -0.89 -1.12 2.10; Cu -2.42 -0.79 -0.06; Cu -0.42 -2.53 -0.08; Cu -0.39 1.46 2.09; Cu -1.84 1.82 -0.04; Cu 1.59 -0.25 2.07; Cu 2.08 -1.68 -0.09; Cu 0.65 2.63 -0.05; Cu 2.61 0.90 -0.07; Cu 0.65 -2.20 -2.25; Cu -1.77 -1.40 -2.29; Cu -2.32 1.10 -2.26; Cu 2.56 -0.50 -2.22; Cu -2.78 0.59 2.03; Cu 1.06 -2.73 2.03; Cu 2.03 2.01 -2.19; Cu -0.41 2.81 -2.21; Cu 2.02 2.24 2.03; Cu -4.19 0.86 -0.06; Cu -3.25 -1.92 2.02; Cu -2.72 -3.31 -0.05; Cu -1.33 -3.57 2.03; Cu -1.33 0.30 4.10; Cu -2.30 3.08 2.03; Cu 1.59 -4.06 -0.02; Cu 0.58 -1.36 4.10; Cu 1.06 1.12 4.10; Cu -1.33 4.18 -0.07; Cu 0.10 3.90 2.03; Cu 3.45 -1.91 2.02; Cu 4.38 -0.74 -0.02; Cu -0.35 -1.05 -4.30; Cu 2.94 3.35 -0.06; Cu 3.94 0.59 2.04; Cu -1.32 -3.79 -2.19; Cu 1.58 0.62 -4.28; Cu -0.84 1.45 -4.29; Cu -4.16 -0.49 -2.19; Cu 2.95 -2.98 -2.20; Cu -4.71 -1.65 -0.08; Cu -1.82 -2.20 4.12; Cu -0.85 -4.95 -0.06; Cu -0.86 2.79 4.11; Cu 4.39 1.11 -2.23; Cu -2.70 3.65 -2.20; Cu -3.79 3.36 -0.06; Cu 2.04 -1.86 -4.29; Cu 2.98 -0.54 4.11; Cu -2.74 -0.22 -4.30; Cu 3.97 -3.32 -0.05; Cu 1.60 4.41 -2.22; Cu 1.04 5.09 -0.03; Cu 4.97 1.73 -0.02; Cu -3.76 -2.98 -2.19; Cu 1.05 -4.71 -2.23; Cu 1.07 3.09 -4.27; Cu -4.67 2.01 -2.18; Cu -5.14 -0.26 2.04; Cu 0.12 -3.53 -4.29; Cu -3.72 -0.54 4.10; Cu -4.68 2.23 2.03; Cu -2.28 -2.72 -4.30; Cu -3.24 1.95 4.10; Cu 4.97 -1.37 -2.23; Cu 0.59 -5.20 2.04; Cu 0.10 -3.84 4.10; Cu 2.49 -3.02 4.10; Cu 1.54 3.60 4.11; Cu 3.45 1.95 4.10; Cu 4.40 3.07 2.03; Cu -3.23 2.28 -4.27; Cu 3.97 -0.22 -4.29; Cu 3.47 2.28 -4.27; Cu -1.31 3.93 -4.28; Cu 0.10 0.00 6.17; Cu 5.82 -1.09 2.06; Cu 1.08 -0.74 -6.35; Cu -1.31 0.08 -6.35; Cu -4.65 -1.86 -4.28; Cu -6.59 -0.01 0.04; Cu 2.50 -4.34 -4.29; Cu 0.60 1.73 -6.34; Cu -2.28 -0.82 6.17; Cu -1.81 1.66 6.16; Cu -0.37 -2.48 6.17; Cu 0.58 2.49 6.17; Cu -0.37 5.26 4.10; Cu 2.02 -1.65 6.16; Cu -5.12 0.62 -4.28; Cu 2.49 0.83 6.16; Cu 4.42 -2.70 -4.27; Cu 4.88 -2.20 4.10; Cu 5.36 0.29 4.11; Cu -6.05 -2.12 -2.21; Cu 6.79 -0.01 0.04; Cu 6.32 1.40 2.05; Cu -0.83 -2.40 -6.35; Cu -6.56 0.37 -2.28; Cu -5.63 1.11 4.10; Cu 3.00 0.91 -6.34; Cu -1.79 2.57 -6.34; Cu 6.82 0.37 -2.27; Cu 1.55 -3.22 -6.35; Cu -3.22 -1.58 -6.35; Cu 5.85 1.45 -4.29; Cu -3.70 0.91 -6.34; Cu 3.47 -1.57 -6.35; Cu -7.06 1.40 2.05; Cu -6.11 -1.37 4.10; Cu -4.20 0.83 6.16; Cu -2.77 -3.31 6.17; Cu -1.33 4.15 6.17; Cu 1.54 -4.13 6.16; Cu 2.97 3.31 6.17; Cu 2.51 3.39 -6.34; Cu 0.13 4.22 -6.34; Cu 4.41 -0.83 6.17; Cu 5.83 2.77 4.10; Cu 6.35 -1.04 -4.29; Cu -7.55 -1.08 2.05; Cu -4.67 -1.65 6.16; Cu -3.72 3.31 6.17; Cu 1.06 4.97 6.17; Cu -0.35 -4.89 -6.35; Cu -2.74 -4.06 -6.36; Cu 4.88 1.66 6.16; Cu -7.04 -1.04 -4.29; Cu 5.39 0.08 -6.35; Cu -0.38 1.36 8.22; Cu -0.84 -1.13 8.24; Cu 1.54 -0.28 8.23; Cu 0.13 0.38 -8.41; Cu 7.27 -1.36 4.11; Cu 8.24 -0.25 2.04; Cu -5.61 -0.74 -6.34; Cu -2.77 0.55 8.22; Cu 0.60 -2.10 -8.41; Cu -1.78 -1.28 -8.41; Cu 1.07 -2.76 8.22; Cu 2.00 2.20 8.23; Cu -5.13 -3.22 -6.35; Cu 2.52 -0.45 -8.41; Cu -2.26 1.21 -8.41; Cu 7.75 1.12 4.11; Cu 2.04 2.03 -8.40; Cu -0.35 2.86 -8.41; Cu 5.85 -2.40 -6.34; Cu -6.09 1.74 -6.34; Cu -8.02 0.29 4.11; Cu -6.59 0.00 6.17; Cu -6.11 2.48 6.17; Cu -2.27 3.04 8.22; Cu -3.23 -1.93 8.24; Cu -1.35 -3.59 8.24; Cu 0.11 3.86 8.24; Cu 3.92 0.55 8.22; Cu 3.45 -1.93 8.24; Cu 6.79 0.00 6.17; Cu -1.30 -3.76 -8.41; Cu 8.26 0.61 -4.28; Cu 2.99 -2.93 -8.41; Cu -4.17 -0.45 -8.40; Cu 9.22 -0.49 -2.20; Cu 4.43 1.21 -8.40; Cu -2.74 3.69 -8.41; Cu 1.08 -4.59 -8.41; Cu -3.69 -2.93 -8.41; Cu -5.15 -0.28 8.23; Cu -4.69 2.20 8.24; Cu 2.50 4.67 8.24; Cu 4.42 3.03 8.22; Cu 4.90 -1.28 -8.41; Cu -4.65 2.03 -8.41; Cu 7.77 -0.74 -6.35; Cu 5.84 -1.13 8.24; Cu -8.00 0.08 -6.35; Cu -1.39 0.22 10.26; Cu -9.43 -0.23 -4.28; Cu 1.04 1.06 10.31; Cu 0.63 -1.40 10.31; Cu 6.31 1.36 8.22; Cu -0.35 -0.98 -10.47; Cu -6.09 -2.10 -8.41; Cu 1.56 0.67 -10.47; Cu -0.83 1.50 -10.47; Cu -0.80 2.69 10.27; Cu -6.56 0.38 -8.41; Cu -1.81 -2.22 10.33; Cu 2.95 -0.54 10.31; Cu -2.74 -0.16 -10.46; Cu 2.04 -1.81 -10.47; Cu 6.82 0.38 -8.42; Cu -3.23 1.97 10.24; Cu -7.07 1.36 8.22; Cu 0.11 -3.82 10.24; Cu -3.74 -0.54 10.31; Cu 1.09 3.15 -10.47; Cu 3.46 1.97 10.24; Cu 2.55 -3.10 10.27; Cu 0.13 -3.47 -10.47; Cu -2.25 -2.64 -10.47; Cu 1.54 3.57 10.33; Cu 9.18 0.83 6.17; Cu 3.95 -0.16 -10.46; Cu -3.21 2.33 -10.47; Cu 3.48 2.33 -10.47; Cu -1.31 3.98 -10.47; Cu -2.72 4.40 10.31; Cu 5.30 0.22 10.26; Cu -0.40 5.25 10.31; Cu 2.52 -4.29 -10.47; Cu -4.65 -1.81 -10.47; Cu 8.23 -0.28 8.23; Cu 4.88 -2.22 10.33; Cu 4.43 -2.64 -10.47; Cu -5.13 0.67 -10.47; Cu -1.78 -5.13 -10.47; Cu -5.65 1.06 10.31; Cu 3.97 4.40 10.31; Cu -8.47 -1.28 -8.40; Cu 0.61 -5.95 -10.46; Cu -4.17 -4.29 -10.47; Cu 5.89 2.69 10.27; Cu 6.34 -0.99 -10.47; Cu 9.21 -0.45 -8.41; Cu 1.53 -0.21 12.42; Cu -0.81 0.68 12.50; Cu -9.46 0.55 8.22; Cu -1.31 0.15 -12.52; Cu -0.41 -1.88 12.45; Cu 1.07 -0.69 -12.54; Cu -7.04 -0.99 -10.47; Cu 0.61 1.79 -12.53; Cu 1.03 2.30 12.44; Cu -2.73 -1.03 12.45; Cu -0.82 -2.35 -12.54; Cu 2.99 0.96 -12.52; Cu 1.94 -2.65 12.50; Cu -1.77 2.64 -12.54; Cu 7.73 1.06 10.31; Cu -1.40 3.15 12.50; Cu -3.25 1.39 12.52; Cu -3.20 -1.52 -12.52; Cu 1.57 -3.16 -12.54; Cu 3.44 1.39 12.52; Cu -8.08 0.22 10.26; Cu 3.49 -1.52 -12.52; Cu -3.70 0.96 -12.52; Cu 3.96 -1.03 12.45; Cu 0.14 4.27 -12.51; Cu 0.09 -4.40 12.52; Cu 0.62 4.76 12.45; Cu 2.93 3.91 12.45; Cu -0.36 -4.83 -12.52; Cu -2.74 -4.00 -12.53; Cu -5.16 -0.21 12.42; Cu -3.76 3.91 12.45; Cu 5.38 0.15 -12.52; Cu 3.95 -4.00 -12.53; Cu -5.62 -0.69 -12.53; Cu 5.88 0.68 12.50; Cu -5.66 2.30 12.44; Cu -5.12 -3.16 -12.54; Cu 5.29 3.15 12.50; Cu 5.87 -2.35 -12.54; Cu -7.50 0.68 12.50; Cu 7.76 -0.69 -12.54; Cu -7.51 -2.35 -12.54; Cu 7.72 2.30 12.44; Cu -8.00 0.15 -12.52; Cu 8.22 -0.21 12.42"}, "run_times": ["relaxations with the learned potential PET-MAD, which propose the guest's sites, 3 runs (108 to 273 atoms): 149 to 1,020 s each on 16 vCPUs (AMD EPYC).", "r²SCAN relaxation, 4 runs (108 to 109 atoms): 95 to 320 s each on 8 vCPUs (AMD EPYC).", "r²SCAN single point, with a search for lower electronic states, in the DFT code (108 atoms): 354 s on 16 vCPUs (AMD EPYC).", "r²SCAN single point, with a search for lower electronic states, in the DFT code, 2 runs (108 to 273 atoms): 31 to 140 s each on one H200.", "PBEsol stresses of the perfect crystal, for its lattice, in the DFT code (1 atoms): 4 s on 16 vCPUs (AMD EPYC).", "PBEsol single point, with a search for lower electronic states, in the DFT code, 2 runs (108 atoms): 428 to 451 s each on 8 vCPUs (AMD EPYC).", "RPBE stresses of the perfect crystal, for its lattice, in the DFT code (1 atoms): 5 s on 16 vCPUs (AMD EPYC).", "RPBE single point, with a search for lower electronic states, in the DFT code, 2 runs (108 atoms): 426 to 662 s each on 8 vCPUs (AMD EPYC).", "r²SCAN relaxation, 10 runs (273 to 274 atoms): 273 to 663 s each on 32 vCPUs (AMD EPYC 9755, Intel Xeon).", "r²SCAN single point, with a search for lower electronic states, in the DFT code (273 atoms): 1,447 s on 32 vCPUs (Intel Xeon).", "r²SCAN single point, with a search for lower electronic states, in the DFT code, 10 runs (273 to 274 atoms): 83 to 114 s each on one H100.", "PBEsol single point, with a search for lower electronic states, in the DFT code, 4 runs (273 to 274 atoms): 46 to 66 s each on one H100.", "PBEsol single point, with a search for lower electronic states, in the DFT code (273 atoms): 1,219 s on 32 vCPUs (AMD EPYC 9755).", "RPBE single point, with a search for lower electronic states, in the DFT code, 4 runs (273 to 274 atoms): 61 to 66 s each on one H100.", "RPBE single point, with a search for lower electronic states, in the DFT code (273 atoms): 1,491 s on 32 vCPUs (AMD EPYC 9755).", "r²SCAN relaxation (273 atoms): 20 s on one H200.", "r²SCAN relaxation, 4 runs (273 to 274 atoms): 19 to 27 s each on one H100."]}